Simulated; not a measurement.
{"property": "nucleation of a metal on a surface: a small cluster, flat against heaped", "metal": "Nb", "atoms": 6, "substrate": "graphene", "series": ["Nb clusters on graphene, by the number of atoms", "Clusters of 6 atoms on graphene, by the metal", "Clusters of 6 Nb atoms, by the substrate"], "slab": "It's one free-standing layer. Its cell has 50 atoms.", "method": "Plane-wave PAW DFT, with a dipole correction, a 4×4 k-mesh and 0.05 eV of Gaussian smearing, from which the energies are extrapolated to none. r²SCAN+rVV10 (cutoff 450 eV) chose the structures. PBEsol (420 eV) and rev-vdW-DF2 (420 eV) relaxed those again wherever they give a value, with no wider search. Each of these has its own lattice constant. In the DFT code each final energy had a search for lower electronic states with collinear spins, which doesn't try every magnetic order. There is no spin–orbit, zero-point or thermal term, and no vibrations were calculated. The free atom is in each method's lowest state, which needn't be the real atom's.", "search": "The learned potentials PET-MAD-S v1.6.0 and PET-OMat-S v1.0.0 (with D3) and a third one relaxed 490 random, grown and altered starts, and any that split or came within 4.3 Å of its periodic image was dropped. r²SCAN+rVV10 at 450 eV on a 2×2 k-mesh shifted off Γ began to relax 23 of their low structures, and went on with 6, of which 2 had the full settings. A potential also chose some of the relaxations' steps, but every structure here ends on DFT's own forces (at most 0.06 eV/Å, or 0.08 in the other relaxed methods).", "definitions": "A cluster is heaped if an atom sits on top of others, or stands over 1.2 Å above one and clearly further from the slab, so an upright one counts. Any other is called flat, and can be tilted, puckered or even three-dimensional. Either may be a saddle. One under which a bond of the slab has parted counts apart, as reacted. Reactions, alloying and defects weren't searched for. But for their difference, the energies are of the lower of flat and heaped, and a positive binding is a gain.", "known_errors": "This method missed our own marks against measurements. In r²SCAN+rVV10, dimers' binding on metals had a median error of 47% (0.09 eV; always guessing the measured median gives 34%), too strong in 6 of 14, with the right sign in 10 of 11 changes over 0.1 eV. Lone atoms' binding, nearly all on metals, had a median error of 26% (0.53 eV; always guessing the measured median gives 15%), too strong in 21 of 26, with the right sign in 48 of 62 changes over 0.1 eV. Whether the flat cluster of six is the lower gave the observed wetting in 50 of 59 pairs, and wrongly said 'wets' in 9 and 'does not wet' in 0, while guessing that metals alone are wetted gets 50. No nitride, silica or passivated face was among these. A search of twice the effort from another seed, on 25 random pairs of this sort, ended over 0.1 eV lower for 8 of 129 structures and as much higher for 1 (by at most 1.2 eV, or 11% of that one's binding against free atoms). It found 6 forms that the first hadn't, and missed 3. With a denser mesh (and a metal one layer thicker) or a wider sheet, the binding per atom of 12 clusters of four against free atoms moved by at most 0.09 eV (2%). Heaped less flat moved by at most 0.11 eV (10% of its mean size), but for one case whose new search missed the lowest heap, by 2.0 eV.", "doubts": ["Some of these results are doubtful; see the notes after them."], "energies_eV": {"heaped less flat, for the whole cluster (positive if flat is lower)": {"r²SCAN+rVV10": -2.4, "PBEsol": -2.37, "rev-vdW-DF2": -2.33}, "binding per atom, against lone adatoms": {"r²SCAN+rVV10": 2.97, "PBEsol": 3.28}, "binding of the last atom, against a lone adatom": {"r²SCAN+rVV10": 4.09, "PBEsol": 4.43}, "energy per atom over the bulk metal": {"r²SCAN+rVV10": 2.49, "PBEsol": 2.43, "rev-vdW-DF2": 2.38}, "binding per atom, against free atoms": {"PBEsol": 5.28, "rev-vdW-DF2": 4.97}, "binding against two clusters, of 4 and 2 atoms": {"r²SCAN+rVV10": 5.54, "PBEsol": 5.88, "rev-vdW-DF2": 5.47}, "binding against two clusters, of 3 and 3 atoms": {"r²SCAN+rVV10": 4.71, "PBEsol": 4.79, "rev-vdW-DF2": 4.52}}, "agreement_on_the_sign": {"heaped less flat, for the whole cluster (positive if flat is lower)": "all 3 methods agree", "binding per atom, against lone adatoms": "all 3 methods agree"}, "structures_in_r²SCAN+rVV10": {"surface_cell_ang": [[12.27, 0.0], [6.14, 10.63]], "flat": {"shape": "planar", "raised_atoms": 0, "distances_between_neighbours_ang": [2.29, 2.34, 2.48, 2.53, 2.57, 2.62, 2.75, 2.75, 2.86], "each_atom's_nearest_in_the_slab_ang": ["C 2.31, C 2.51", "C 2.28, C 2.52, C 2.60", "C 2.24, C 2.47", "C 2.21, C 2.53", "C 2.25, C 2.56", "C 2.26, C 2.58"], "heights_over_the_clean_slab's_highest_atom_but_H_ang": [2.2, 2.12, 2.11, 2.18, 2.24, 2.37], "largest_move_of_a_slab_atom_but_H_ang": 0.16, "bader_charge_e": 2.53, "atoms'_Hirshfeld_moments_muB": [0.2, 0.2, 0.5, 0.2, 0.5, 0.1], "moment_of_the_cell_muB": 2.0, "work_function_eV": 3.66, "binding_within_the_cluster_lifted_off_and_frozen_eV": 18.33, "binding_of_that_frozen_cluster_to_the_slab_eV": 4.86, "distance_to_its_periodic_image_ang": 6.5, "atoms_from_its_middle_ang": ["Nb 2.00 1.21 0.00", "Nb 0.73 3.11 -0.09", "Nb -0.86 1.09 -0.09", "Nb 0.78 -1.12 -0.03", "Nb -1.97 -1.17 0.04", "Nb -0.68 -3.12 0.17"], "nearest_slab_atoms_ang": ["C 0.62 -1.20 -2.23", "C -0.63 0.94 -2.31", "C -1.87 -1.20 -2.21", "C -0.62 -3.34 -2.08", "C 0.61 3.08 -2.36", "C 1.86 0.93 -2.29", "C -1.87 1.65 -2.28", "C 3.08 1.65 -2.22", "C 1.84 3.77 -2.25", "C 0.62 -2.63 -2.05", "C -1.86 -2.62 -2.07", "C 1.86 -0.49 -2.27", "C -0.62 -0.48 -2.15", "C 0.61 1.65 -2.23", "C -3.10 -0.49 -2.24", "C -0.63 3.78 -2.30", "C -0.62 -4.77 -2.09", "C 3.08 3.06 -2.20", "C -1.86 3.06 -2.25", "C -3.09 0.94 -2.23", "C 1.84 5.19 -2.24", "C 4.31 0.93 -2.19", "C 3.08 -1.21 -2.25", "C 1.85 -3.34 -2.14", "C -4.31 -1.20 -2.21", "C -3.10 -3.33 -2.17", "C -0.63 5.19 -2.28"]}, "heaped": {"shape": "three-dimensional", "raised_atoms": 2, "distances_between_neighbours_ang": [2.27, 2.27, 2.35, 2.71, 2.71, 2.71, 2.71, 2.82, 2.86, 2.86, 2.86, 2.86], "each_atom's_nearest_in_the_slab_ang": ["C 2.35, C 2.44, C 2.44, C 2.66, C 2.66", "C 2.40, C 2.40", "C 4.50", "C 4.50", "C 2.35, C 2.44, C 2.44, C 2.66, C 2.66", "C 2.40, C 2.40"], "heights_over_the_clean_slab's_highest_atom_but_H_ang": [1.84, 2.07, 4.04, 4.04, 1.84, 2.07], "largest_move_of_a_slab_atom_but_H_ang": 0.41, "bader_charge_e": 1.97, "atoms'_Hirshfeld_moments_muB": [0.0, 0.2, 0.0, 0.0, 0.0, 0.2], "moment_of_the_cell_muB": 0.3, "work_function_eV": 3.37, "binding_within_the_cluster_lifted_off_and_frozen_eV": 20.9, "binding_of_that_frozen_cluster_to_the_slab_eV": 4.7, "distance_to_its_periodic_image_ang": 7.7, "atoms_from_its_middle_ang": ["Nb -1.22 -0.71 -0.81", "Nb -1.15 2.00 -0.58", "Nb -0.59 1.02 1.39", "Nb 0.59 -1.02 1.39", "Nb 1.22 0.71 -0.81", "Nb 1.15 -2.00 -0.58"], "nearest_slab_atoms_ang": ["C -0.63 -0.36 -3.05", "C 0.63 0.36 -3.05", "C -0.62 2.50 -2.87", "C -1.85 1.79 -2.87", "C 1.85 -1.79 -2.86", "C 0.62 -2.50 -2.87", "C -1.86 0.35 -2.91", "C -0.62 -1.79 -2.91", "C 0.62 1.78 -2.91", "C 1.86 -0.36 -2.91", "C 1.84 2.49 -2.69", "C -3.07 -0.35 -2.69", "C 3.07 0.35 -2.69", "C -1.84 -2.49 -2.69", "C -3.07 -1.77 -2.61", "C 3.07 1.77 -2.61", "C -0.61 3.91 -2.66", "C -3.08 2.48 -2.66", "C 0.61 -3.91 -2.65", "C 3.08 -2.49 -2.65", "C -1.84 4.61 -2.56", "C -3.07 3.90 -2.56", "C 3.07 -3.90 -2.56", "C 1.84 -4.61 -2.56"]}}, "lone_adatom": {"binding_against_the_free_atom_eV": {"r²SCAN+rVV10": 1.3, "PBEsol": 1.99}, "in_r²SCAN+rVV10": {"each_atom's_nearest_in_the_slab_ang": ["C 2.36, C 2.40, C 2.42, C 2.51, C 2.55, C 2.60"], "heights_over_the_clean_slab's_highest_atom_but_H_ang": [2.0], "largest_move_of_a_slab_atom_but_H_ang": 0.03, "bader_charge_e": 0.68, "atoms'_Hirshfeld_moments_muB": [3.5], "moment_of_the_cell_muB": 4.2, "work_function_eV": 3.72}}, "free_atom's_unpaired_electrons": {"r²SCAN+rVV10": 5.0, "PBEsol": 5.0, "rev-vdW-DF2": 5.0}, "bulk_metal_cohesive_energy_eV": {"r²SCAN+rVV10": 6.76, "PBEsol": 7.7, "rev-vdW-DF2": 7.34}, "other_runs": "Those of the lone adatom, the clean slab and the other references are in this pair's record of two atoms, and each smaller cluster's in its own.", "notes_on_the_results": {"doubts": ["The program questioned the state or energy of the flat cluster of 5 in r²SCAN+rVV10 (reoriented_spins), the free atom in PBEsol (fractionally_occupied_shell) and the free atom in rev-vdW-DF2 (fractionally_occupied_shell)."]}, "run_times": ["relaxations with a learned potential, and not DFT, 5 runs (56 atoms): 1 to 32 s each on one shared H100.", "search for a cluster's structures on the learned potential PET-MAD-S v1.6.0 (56 atoms): 473 s on 8 vCPUs (AMD EPYC).", "search for a cluster's structures on the learned potential PET-OMat-S v1.0.0 (56 atoms): 199 s on 8 vCPUs (Intel Xeon).", "r²SCAN+rVV10 points of a first look at a cluster, in the DFT code, 13 runs (56 atoms): 12 to 31 s each on one H100.", "r²SCAN+rVV10 points of a first look at a cluster (first steps chosen on PET-MAD-S v1.6.0, corrected to them), in the DFT code, 4 runs (56 atoms): 23 to 34 s each on one H100.", "r²SCAN+rVV10 points of a first look at a cluster (first steps chosen on PET-OMat-S v1.0.0, corrected to them), in the DFT code, 6 runs (56 atoms): 21 to 56 s each on one H100.", "r²SCAN+rVV10 points that relax a cluster, in the DFT code, 3 runs (56 atoms): 14 to 26 s each on one H100.", "r²SCAN+rVV10 points that relax a cluster (first steps chosen on PET-MAD-S v1.6.0, corrected to them), in the DFT code (56 atoms): 27 s on one H100.", "r²SCAN+rVV10 points that relax a cluster (first steps chosen on PET-OMat-S v1.0.0, corrected to them), in the DFT code, 2 runs (56 atoms): 22 to 31 s each on one H100.", "r²SCAN+rVV10 points that relax a cluster, with the search for lower states, in the DFT code, 2 runs (56 atoms): 39 to 41 s each on one H100.", "PBEsol points that relax a cluster, with the search for lower states, in the DFT code, 2 runs (56 atoms): 28 to 32 s each on one H100.", "rev-vdW-DF2 points that relax a cluster, with the search for lower states, in the DFT code, 2 runs (56 atoms): 20 to 34 s each on one H100.", "r²SCAN+rVV10 single points of a cluster lifted off its slab, with the search for lower states, in the DFT code, 2 runs (6 atoms): 19 to 42 s each on one H100."]}